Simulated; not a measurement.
{"property": "binding of a point defect to a dislocation", "host": "Nb", "host_structure": "bcc", "dislocation": "1/2⟨111⟩ 71° mixed dislocation", "burgers_vector": "1/2⟨111⟩, 2.83 Å long", "line": "⟨111⟩", "glide_plane": "{110}", "defect": "Hf in place of Nb", "series": ["Substitutes for Nb, and its vacancy, at the 1/2⟨111⟩ 71° mixed dislocation in Nb, by defect", "Hf in place of Nb at the dislocations of Nb, by dislocation", "Substitutional Hf at the 1/2⟨111⟩ 71° mixed dislocation in bcc elements, by host"], "definition": "The defect's energy in the perfect crystal less that at its best place found at the core, each over the same cell without it, so that a positive value means attraction. The defect is defined by the atoms added and removed, and may take any shape.", "cell": "A periodic cell of 414 atoms, 8.5 Å long along the line, has two straight dislocations of opposite sign. Each lies 19 Å from the nearest other, and the cell was strained to cancel its mean normal stresses across the line, which leaves shear stresses of up to 0.2 GPa. One dislocation takes the defect.", "method": "Plane-wave PAW DFT in our DFT code, at 0 K, with no vibrations or spin–orbit coupling. Every run has a cutoff of 330 eV (the middle of its fade, and below the program's default for many elements) and Gaussian smearing of 0.25 eV. PBEsol relaxed the structures, at its own lattice. The values in r²SCAN and RPBE are single points on those, scaled to each one's own volume. Each supercell's energy follows our DFT code's search for lower electronic states, magnetic ones included. The reference is a perfect supercell of 216 atoms with the same length along the line. Forces are under 0.02 eV/Å, with the atoms over 11 Å across the line from the defect held, on a 1×1×2 k-mesh that is shifted by a quarter step. Half-shifted meshes of 2×2×7 and 3×3×7 in the two cells, run from the same moments with no new search, change PBEsol's binding by +0.00 eV, which is added to each method's value. They also decide between places within 0.08 eV.", "search": "At the core the learned potential PET-MAD made 32 relaxations, from unlike sites and from random leaps. DFT relaxed 4 structures: the lowest of those and some sites picked for their strain or bonding. The perfect crystal was searched likewise, with 1 in DFT.", "known_errors": "This kind of calculation narrowly missed its check against measurements. r²SCAN gave 9 of 13 bindings within a factor of 1.5 (median error 18%), while H in Al, N in Fe, O in Ta and Ag in Al were 36 to 70% too weak. Differences between like cases had 13 of 16 signs right, but a median error of 53%, where 50% was allowed. That covers only the hosts Al, Fe, Ni, Cu, Ag, Ta and W. In a test with embedded-atom potentials, this cell bound a vacancy 14% more strongly in W and 15% more strongly in Fe than a cell over twice as wide. In 5 DFT repeats, a line at least half as long again changed the binding by 0.015 eV (3%) on average. In 11 random cases, a search twice as wide and from another seed changed none by over 0.03 eV (3%). On nine bindings in Al, Cu, Mo and W, eight of them in smaller cells, r²SCAN in VASP differed by 0.012 eV (2%) on average, and by at most 0.035 eV (9%). On 27 in Al, Nb and Ta it differed by 0.029 eV (4%) on average, and most for Fe, whose moments differed too: by 0.12 eV (14%) in Ta, and by 0.23 eV in Nb, where our DFT code found no binding. In 58 tests of r²SCAN, PBEsol and RPBE on small cells, these settings gave forces within 0.5% of those at 600 eV with the default cores.", "binding_energy_eV": {"PBEsol": 0.37, "r²SCAN": 0.35, "RPBE": 0.36}, "agreement": "All find attraction. They span 0.02 eV, or 6% of their mean size.", "by_place": {"about": "PBEsol's binding at each unlike place that it relaxed, on the relaxations' mesh, plus the finer meshes' change of the best place's binding. So the other rows can be 0.1 eV off.", "columns": ["x from the core's middle (Å)", "y", "the clean site's volume (% over the crystal's)", "nearest atoms", "binding (eV)"], "rows": [[1.5, 1.8, 10.0, "13 Nb at 2.86–3.49 Å", 0.37], [-4.3, 2.0, 3.4, "14 Nb at 2.82–3.48 Å", 0.15], [14.1, 0.1, -0.1, "14 Nb at 2.88–3.28 Å", 0.0, "between the dislocations"], [1.2, -0.6, -4.1, "11 Nb at 2.63–3.26 Å", -0.11]]}, "structures_in_PBEsol": {"about": "Of the main states. Atoms are given in Å from the guest, with z along the line, and at the core y normal to {110}. The crystal's nearest neighbours are 2.83 Å apart. A Löwdin charge depends on its basis, and suits only a comparison of the two places.", "clean_core": {"atoms_unlike_the_crystal's_by_common_neighbour_analysis_in_2.83_ang_of_line": {"other": 4}}, "at_the_core": {"ang_from_the_core's_middle": 2.3, "side": "away from the extra half-plane (stretched)", "clean_site's_Voronoi_volume_percent_over_the_crystal's": 10.0, "nearest_atoms": "13 Nb at 2.86–3.49 Å", "ang_off_its_site": 0.08, "host_atoms_that_moved_over_0.3_bonds": 0, "Lowdin_charge_e": 0.02, "moment_added_to_the_cell_muB": 0.0, "atoms": ["Hf 0.00 0.00 0.00", "Nb -1.48 2.30 0.82", "Nb -0.22 -2.55 1.32", "Nb 0.04 0.01 -2.90", "Nb 0.05 -0.01 2.91", "Nb 1.41 2.35 -0.99", "Nb -0.22 -2.53 -1.54", "Nb 3.01 0.22 1.03", "Nb 2.19 -2.24 -0.70", "Nb 1.37 2.31 1.86", "Nb -3.03 0.04 -1.24", "Nb -1.44 2.25 -2.03", "Nb -3.00 0.04 1.60", "Nb 2.98 0.22 -1.80", "Nb -2.59 -2.48 0.35", "Nb 2.18 -2.22 2.13"]}, "in_the_perfect_crystal": {"nearest_atoms": "14 Nb at 2.88–3.26 Å", "ang_off_its_site": 0.0, "host_atoms_that_moved_over_0.3_bonds": 0, "Lowdin_charge_e": -0.03, "moment_added_to_the_cell_muB": 0.0, "atoms": ["Hf 0.00 0.00 0.00", "Nb 0.00 0.00 -2.88", "Nb 0.00 0.00 2.88", "Nb -2.73 0.00 -0.96", "Nb 2.73 0.00 0.96", "Nb 1.37 -2.36 -0.96", "Nb -1.36 2.37 0.96", "Nb -1.37 -2.37 0.96", "Nb 1.37 2.37 -0.96", "Nb 2.66 0.00 -1.88", "Nb -2.66 0.00 1.88", "Nb -1.33 -2.31 -1.88", "Nb 1.33 -2.31 1.88", "Nb -1.33 2.31 -1.88", "Nb 1.33 2.31 1.88"]}}, "run_times": ["PBEsol relaxation of the host alone in the dipole's cell, with a search for lower electronic states, in our DFT code (414 atoms): 89 s on one H100.", "a search of a defect's sites and shapes, with the learned potential PET-MAD, 2 runs (216 to 414 atoms): 70 to 123 s each on 16 vCPUs (AMD EPYC, AMD EPYC 9755).", "PBEsol relaxation of the defect in the dipole's cell, with a search for lower electronic states, in our DFT code, 4 runs (414 atoms): 79 to 100 s each on one H100.", "PBEsol single point of the host alone in the dipole's cell, on a finer mesh, in our DFT code (414 atoms): 35 s on one H100.", "PBEsol single point of the defect in the dipole's cell, on a finer mesh, in our DFT code (414 atoms): 35 s on one H100.", "r²SCAN single point of the defect in the dipole's cell, with a search for lower electronic states, in our DFT code (414 atoms): 136 s on one H100.", "r²SCAN single point of the host alone in the dipole's cell, with a search for lower electronic states, in our DFT code (414 atoms): 125 s on one H100.", "RPBE single point of the defect in the dipole's cell, with a search for lower electronic states, in our DFT code (414 atoms): 79 s on one H100.", "RPBE single point of the host alone in the dipole's cell, with a search for lower electronic states, in our DFT code (414 atoms): 71 s on one H100.", "PBEsol relaxation of the host alone in the perfect supercell, with a search for lower electronic states, in our DFT code (216 atoms): 707 s on 16 vCPUs (AMD EPYC).", "PBEsol relaxation of the defect in the perfect supercell, with a search for lower electronic states, in our DFT code (216 atoms): 28 s on one H100.", "PBEsol single point of the host alone in the perfect supercell, on a finer mesh, in our DFT code (216 atoms): 22 s on one H200.", "PBEsol single point of the defect in the perfect supercell, on a finer mesh, in our DFT code (216 atoms): 21 s on one H100.", "r²SCAN single point of the defect in the perfect supercell, with a search for lower electronic states, in our DFT code (216 atoms): 43 s on one H100.", "r²SCAN single point of the host alone in the perfect supercell, with a search for lower electronic states, in our DFT code (216 atoms): 1,597 s on 16 vCPUs (AMD EPYC).", "RPBE single point of the defect in the perfect supercell, with a search for lower electronic states, in our DFT code (216 atoms): 26 s on one H100.", "RPBE single point of the host alone in the perfect supercell, with a search for lower electronic states, in our DFT code (216 atoms): 891 s on 16 vCPUs (AMD EPYC)."]}